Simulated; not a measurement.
{"material": "F-43m InP(100) on P2₁2₁2₁ BaGeO₃(001)", "family": "junctions of semiconductors and insulators", "design": {"substrate": "BaGeO3", "film": "InP", "fit": 1}, "method": "One abrupt interface between two stoichiometric slabs in vacuum, at 0 K, with the film strained to the substrate. Indices are on the axes of each space group's standard setting. Each crystal was relaxed beforehand in r²SCAN+rVV10 in VASP. The learned potential PET-MAD ranked its faces and endings, and with D3 chose the arrangement, and but for magnetic metals and some other magnets set the film's thinning and inner displacements and each slab's far face, which DFT holds as they are. r²SCAN+rVV10 in our DFT code (PAW, 480 eV, dipole correction) relaxed up to 6 Å on each side of the interface, and the same atoms of each slab alone, for up to three pairs of endings. The values are those of the pair with the highest work of separation less the cost of its two cuts, which is the potential's less what the bare slabs gain in DFT. Band edges are those of the unstrained bulk crystals in HSE06, plus any spin–orbit shift from r²SCAN in VASP, lined up by the atoms' potentials in each slab's middle, and followed to the interface along any field there.", "check_against_measurements": {"summary": "The valence offsets were compared with published measurements on 103 pairs, whatever face was measured, and the conduction offsets on 40, many of them derived from measured gaps. They were 0.91 and 0.93 eV off (root mean square). Half of the valence offsets were within 0.38 eV, but 19 missed by over 1 eV, and the worst by 3.9 eV. Sorted afterwards, those with a face that is said to be made neutral by a partly filled plane, or with a warning of a field, did no better than predicting no change, and those with a gap of over 6 eV were about 1.2 eV off. The work and the dipole are unchecked. About a fifth of the library was added after this comparison: most of its magnets, ordered alloys and semimetals, every crystal of over 24 atoms, and those with Pr, Nd or a noble gas.", "properties": {"valence offset": {"bar": "missed, with a mean error in a change of 0.92 eV, against a bar of 0.35 and 1.76 for predicting no change", "least_change_taken_as_resolved": "0.95 eV"}, "conduction offset": {"bar": "missed, with a mean error in a change of 0.70 eV, against a bar of 0.35 and 1.42 for predicting no change", "least_change_taken_as_resolved": "0.95 eV"}}}, "known_limit": "Our DFT code often warns that a k-mesh, which is shifted off Γ, lacks the crystal's symmetry. For 107 bulk crystals with that warning, the HSE06 gaps were within 0.1 eV of VASP's. Its effect on the slabs is untested.", "warnings": ["Nothing tests how far the two crystals would react in time, or whether this interface could be grown. Other faces, endings or oxygen contents can give very different values."], "caution": "Some of these results are doubtful; see the notes after them.", "substrate": {"formula": "BaGeO3", "space_group": "P2_12_12_1", "lattice_lengths_A": [4.594, 5.7, 12.793], "face": "(001)", "cells_in_the_ending": 1, "outer_planes_before_relaxing": "O, Ba at 0.5 Å, GeO at 1.2 Å, O at 1.6 Å", "on_the_relaxed_bare_face": "each element's outermost atom lies at a depth of 0.0 Å for O, 0.4 Å for Ba and 1.1 Å for Ge", "hse06_gap_eV": 5.51, "r2scan_rvv10_gap_without_spin_orbit_coupling_eV": 4.32, "spin_orbit_coupling_included": true, "bare_ionisation_energy_eV": 6.62, "bare_electron_affinity_eV": 1.11}, "film": {"formula": "InP", "space_group": "F-43m", "lattice_lengths_A": [5.886, 5.886, 5.886], "face": "(100)", "cells_in_the_ending": 2, "outer_planes_before_relaxing": "In, P₂ at 1.5 Å, In₂ at 2.9 Å", "on_the_relaxed_bare_face": "each element's outermost atom lies at a depth of 0.0 Å for In and 0.3 Å for P", "note": "The lattice lengths are the unstrained crystal's, and the bare levels the strained film's.", "hse06_gap_eV": 1.38, "r2scan_rvv10_gap_without_spin_orbit_coupling_eV": 1.06, "spin_orbit_coupling_included": true, "bare_ionisation_energy_eV": 5.17, "bare_electron_affinity_eV": 3.79}, "fit": "6 cells of InP(100) on 4 of BaGeO₃(001), with [010] along [010], in 104.7 Å² and 216 atoms; the film is strained by +4.1% and −3.2% in the plane and −0.3% along its normal", "values": {"valence_offset_eV": 3.01, "conduction_offset_eV": -1.12, "work_of_separation_J_per_m2": 0.76, "shortest_distance_across_A": 2.17, "interface_dipole_eV": 1.56, "alignment": "straddling (type I), with the lower conduction edge in InP and the higher valence edge in InP"}, "standard_errors": {}, "definitions": {"valence_offset_eV": "The film's valence edge less the substrate's.", "conduction_offset_eV": "The film's conduction edge less the substrate's.", "work_of_separation_J_per_m2": "The energy to part the interface into two relaxed slabs, with the film still strained.", "shortest_distance_across_A": "The shortest distance between an atom of the substrate and one of the film.", "interface_dipole_eV": "How far joining raises the film's levels against the substrate's, from where a common vacuum level puts them."}, "search": ["the learned potential PET-MAD, with D3's dispersion, relaxed 32 placings of 2 pairs of endings, and has a work of separation of 0.81 J/m² for this one", "BaGeO₃ ends, before relaxing and in one cell of its face, in O, Ba at 0.5 Å, GeO at 1.2 Å, O at 1.6 Å", "InP(100) is made neutral by a partly filled outer plane, and ends, before relaxing and in 2 cells of its face, in In, P₂ at 1.5 Å, In₂ at 2.9 Å"], "other_endings": ["in the same DFT with InP ending in P, In₂ at 1.5 Å, P₂ at 2.9 Å, which ranks 0.70 J/m² behind: valence offset +2.90 eV, conduction offset −1.22 eV, dipole +2.29 eV and work of separation 0.40 J/m², with a bare ionisation energy of 6.01 eV for InP and P–O nearest across (its joined cell's furthest atom, of P, moved 1.03 Å; less sure, for states deep in a bare slab's gap and a rearranged bare slab)"], "bonding": "shortest distance across 2.17 Å (In–O, the film's atom first); contacts within 1.17 times their covalent radii and 0.7 Å of both atoms' shortest: In–O 2.9 per nm² at 2.17–2.25 Å, P–Ba 4.8 per nm² at 3.27–3.63 Å", "structure": {"cell_A": [[0.0, 5.7, 0.0], [-18.375, 0.0, 0.0], [0.0, 0.0, 53.76]], "symbols": "O Ba O Ge O O Ge O Ba O O Ba O Ge O O Ge O Ba O O Ba O Ge O O Ge O Ba O O Ba O Ge O O Ge O Ba O O Ba O Ge O O Ge O Ba O O Ba O Ge O O Ge O Ba O O Ba O Ge O O Ge O Ba O O Ba O Ge O O Ge O Ba O O Ba O Ge O O Ge O Ba O O Ba O Ge O O Ge O Ba O O Ba O Ge O O Ge O Ba O O Ba O Ge O O Ge O Ba O In P P In In P P In In P P In In P P In In P P In In P P In In P P In In P P In In P P In In P P In In P P In In P P In In P P In In P P In In P P In In P P In In P P In In P P In In P P In In P P In In P P In In P P In In P P In In P P In", "substrate_atoms": 120, "positions_from_the_learned_potential_A": [[-12.7, 5.24, 6.53], [-10.48, 1.01, 6.93], [-12.71, 2.3, 7.46], [-13.0, 3.98, 7.64], [-10.2, 4.01, 7.98], [-12.5, 4.43, 9.34], [-10.72, 4.56, 9.61], [-10.43, 0.57, 9.7], [-12.78, 1.8, 10.42], [-10.38, 3.5, 10.92], [-12.61, 0.64, 12.79], [-10.23, 4.67, 13.27], [-12.59, 3.45, 13.92], [-12.29, 1.75, 14.07], [-10.51, 1.65, 14.39], [-12.81, 1.2, 15.71], [-10.0, 1.1, 16.03], [-10.29, 5.1, 16.18], [-12.52, 3.88, 16.83], [-10.31, 2.21, 17.31], [-12.77, 5.05, 19.15], [-10.51, 1.01, 19.61], [-12.73, 2.25, 20.33], [-13.05, 3.94, 20.42], [-10.22, 4.05, 20.61], [-12.52, 4.55, 22.02], [-10.73, 4.49, 22.3], [-10.41, 0.47, 22.45], [-12.62, 1.67, 23.17], [-10.46, 3.22, 23.39], [-8.11, 5.24, 6.53], [-5.88, 1.01, 6.93], [-8.11, 2.3, 7.46], [-8.4, 3.98, 7.64], [-5.61, 4.01, 7.98], [-7.91, 4.43, 9.34], [-6.13, 4.56, 9.61], [-5.83, 0.57, 9.7], [-8.19, 1.8, 10.42], [-5.78, 3.5, 10.92], [-8.02, 0.64, 12.79], [-5.63, 4.67, 13.27], [-7.99, 3.45, 13.92], [-7.7, 1.75, 14.07], [-5.92, 1.65, 14.39], [-8.21, 1.2, 15.71], [-5.4, 1.1, 16.03], [-5.69, 5.1, 16.18], [-7.93, 3.88, 16.83], [-5.72, 2.21, 17.31], [-7.98, 5.0, 19.2], [-5.87, 0.99, 19.67], [-8.14, 2.2, 20.35], [-8.43, 3.89, 20.43], [-5.59, 3.86, 20.96], [-7.98, 4.44, 22.1], [-6.23, 4.53, 22.48], [-5.87, 0.51, 22.54], [-8.32, 1.68, 23.16], [-6.08, 3.44, 23.84], [-3.52, 5.24, 6.53], [-1.29, 1.01, 6.93], [-3.52, 2.3, 7.46], [-3.81, 3.98, 7.64], [-1.01, 4.01, 7.98], [-3.31, 4.43, 9.34], [-1.53, 4.56, 9.61], [-1.24, 0.57, 9.7], [-3.6, 1.8, 10.42], [-1.19, 3.5, 10.92], [-3.42, 0.64, 12.79], [-1.04, 4.67, 13.27], [-3.4, 3.45, 13.92], [-3.11, 1.75, 14.07], [-1.32, 1.65, 14.39], [-3.62, 1.2, 15.71], [-0.81, 1.1, 16.03], [-1.1, 5.1, 16.18], [-3.34, 3.88, 16.83], [-1.13, 2.21, 17.31], [-3.52, 4.95, 19.33], [-1.26, 1.01, 19.69], [-3.48, 2.17, 20.49], [-3.81, 3.86, 20.61], [-0.98, 4.08, 20.9], [-3.3, 4.39, 22.27], [-1.52, 4.61, 22.52], [-1.27, 0.6, 22.71], [-3.73, 1.7, 23.34], [-1.09, 3.47, 23.77], [-17.3, 5.24, 6.53], [-15.07, 1.01, 6.93], [-17.3, 2.3, 7.46], [-17.59, 3.98, 7.64], [-14.79, 4.01, 7.98], [-17.09, 4.43, 9.34], [-15.32, 4.56, 9.61], [-15.02, 0.57, 9.7], [-17.38, 1.8, 10.42], [-14.97, 3.5, 10.92], [-17.21, 0.64, 12.79], [-14.82, 4.67, 13.27], [-17.18, 3.45, 13.92], [-16.89, 1.75, 14.07], [-15.1, 1.65, 14.39], [-17.4, 1.2, 15.71], [-14.59, 1.1, 16.03], [-14.88, 5.1, 16.18], [-17.12, 3.88, 16.83], [-14.91, 2.21, 17.31], [-17.28, 4.98, 19.28], [-15.09, 1.04, 19.64], [-17.34, 2.2, 20.49], [-17.57, 3.91, 20.6], [-14.83, 4.05, 20.78], [-17.01, 4.43, 22.25], [-15.22, 4.68, 22.41], [-15.01, 0.68, 22.5], [-17.31, 1.73, 23.4], [-14.68, 3.66, 23.7], [-10.57, 1.31, 47.23], [-14.98, 5.36, 47.02], [-12.29, 2.97, 47.02], [-10.57, 4.16, 45.43], [-13.63, 1.31, 45.51], [-15.16, 2.72, 43.99], [-12.11, 5.6, 43.99], [-10.57, 1.31, 42.53], [-13.63, 4.16, 42.53], [-15.16, 5.58, 41.07], [-12.1, 2.73, 41.07], [-10.57, 4.16, 39.6], [-13.63, 1.31, 39.6], [-15.16, 2.73, 38.13], [-12.1, 5.58, 38.13], [-10.57, 1.31, 36.67], [-13.63, 4.16, 36.67], [-15.16, 5.58, 35.2], [-12.1, 2.73, 35.2], [-10.57, 4.16, 33.73], [-13.63, 1.31, 33.73], [-15.16, 2.73, 32.27], [-12.1, 5.58, 32.27], [-10.57, 1.31, 30.8], [-13.63, 4.16, 30.8], [-15.16, 5.56, 29.38], [-12.06, 2.76, 29.29], [-10.56, 4.16, 27.66], [-13.64, 1.29, 27.91], [-15.48, 2.4, 26.51], [-12.15, 5.7, 26.2], [-13.99, 4.14, 25.68], [-16.7, 1.31, 47.23], [-2.73, 5.36, 47.02], [-0.04, 2.97, 47.02], [-16.69, 4.16, 45.43], [-1.38, 1.31, 45.51], [-2.91, 2.72, 43.99], [-18.23, 5.6, 43.99], [-16.69, 1.31, 42.53], [-1.38, 4.16, 42.53], [-2.91, 5.58, 41.07], [-18.22, 2.73, 41.07], [-16.69, 4.16, 39.6], [-1.38, 1.31, 39.6], [-2.91, 2.73, 38.13], [-18.22, 5.58, 38.13], [-16.69, 1.31, 36.67], [-1.38, 4.16, 36.67], [-2.91, 5.58, 35.2], [-18.22, 2.73, 35.2], [-16.69, 4.16, 33.73], [-1.38, 1.31, 33.73], [-2.91, 2.73, 32.27], [-18.22, 5.58, 32.27], [-16.69, 1.31, 30.8], [-1.38, 4.16, 30.8], [-2.89, 5.58, 29.38], [-18.24, 2.74, 29.38], [-16.72, 4.17, 27.9], [-1.37, 1.29, 27.92], [-3.09, 2.54, 26.48], [-18.07, 0.08, 26.37], [-1.32, 4.06, 25.81], [-4.45, 1.31, 47.23], [-8.86, 5.36, 47.02], [-6.16, 2.97, 47.02], [-4.44, 4.16, 45.43], [-7.51, 1.31, 45.51], [-9.03, 2.72, 43.99], [-5.98, 5.6, 43.99], [-4.44, 1.31, 42.53], [-7.5, 4.16, 42.53], [-9.04, 5.58, 41.07], [-5.97, 2.73, 41.07], [-4.44, 4.16, 39.6], [-7.5, 1.31, 39.6], [-9.04, 2.73, 38.13], [-5.97, 5.58, 38.13], [-4.44, 1.31, 36.67], [-7.5, 4.16, 36.67], [-9.04, 5.58, 35.2], [-5.97, 2.73, 35.2], [-4.44, 4.16, 33.73], [-7.5, 1.31, 33.73], [-9.04, 2.73, 32.27], [-5.97, 5.58, 32.27], [-4.44, 1.31, 30.8], [-7.5, 4.16, 30.8], [-9.07, 5.55, 29.3], [-5.96, 2.76, 29.37], [-4.43, 4.21, 27.89], [-7.47, 1.29, 27.92], [-8.99, 2.58, 26.29], [-5.69, 0.21, 26.38], [-7.06, 4.02, 25.72]], "relaxed_positions_A": [[-12.7, 5.24, 6.53], [-10.48, 1.01, 6.93], [-12.71, 2.3, 7.46], [-13.0, 3.98, 7.64], [-10.2, 4.01, 7.98], [-12.5, 4.43, 9.34], [-10.72, 4.56, 9.61], [-10.43, 0.57, 9.7], [-12.78, 1.8, 10.42], [-10.38, 3.5, 10.92], [-12.61, 0.64, 12.79], [-10.23, 4.67, 13.27], [-12.59, 3.45, 13.92], [-12.29, 1.75, 14.07], [-10.51, 1.65, 14.39], [-12.81, 1.2, 15.71], [-10.0, 1.1, 16.03], [-10.29, 5.1, 16.18], [-12.52, 3.88, 16.83], [-10.31, 2.21, 17.31], [-12.78, 5.06, 19.12], [-10.52, 1.01, 19.63], [-12.75, 2.26, 20.29], [-13.06, 3.95, 20.4], [-10.23, 4.05, 20.6], [-12.53, 4.56, 21.99], [-10.74, 4.5, 22.29], [-10.42, 0.48, 22.42], [-12.65, 1.69, 23.18], [-10.48, 3.23, 23.37], [-8.11, 5.24, 6.53], [-5.88, 1.01, 6.93], [-8.11, 2.3, 7.46], [-8.4, 3.98, 7.64], [-5.61, 4.01, 7.98], [-7.91, 4.43, 9.34], [-6.13, 4.56, 9.61], [-5.83, 0.57, 9.7], [-8.19, 1.8, 10.42], [-5.78, 3.5, 10.92], [-8.02, 0.64, 12.79], [-5.63, 4.67, 13.27], [-7.99, 3.45, 13.92], [-7.7, 1.75, 14.07], [-5.92, 1.65, 14.39], [-8.21, 1.2, 15.71], [-5.4, 1.1, 16.03], [-5.69, 5.1, 16.18], [-7.93, 3.88, 16.83], [-5.72, 2.21, 17.31], [-8.0, 5.0, 19.18], [-5.88, 0.99, 19.69], [-8.15, 2.2, 20.31], [-8.45, 3.89, 20.42], [-5.6, 3.86, 20.93], [-7.99, 4.44, 22.08], [-6.23, 4.53, 22.47], [-5.88, 0.51, 22.5], [-8.32, 1.68, 23.17], [-6.07, 3.42, 23.81], [-3.52, 5.24, 6.53], [-1.29, 1.01, 6.93], [-3.52, 2.3, 7.46], [-3.81, 3.98, 7.64], [-1.01, 4.01, 7.98], [-3.31, 4.43, 9.34], [-1.53, 4.56, 9.61], [-1.24, 0.57, 9.7], [-3.6, 1.8, 10.42], [-1.19, 3.5, 10.92], [-3.42, 0.64, 12.79], [-1.04, 4.67, 13.27], [-3.4, 3.45, 13.92], [-3.11, 1.75, 14.07], [-1.32, 1.65, 14.39], [-3.62, 1.2, 15.71], [-0.81, 1.1, 16.03], [-1.1, 5.1, 16.18], [-3.34, 3.88, 16.83], [-1.13, 2.21, 17.31], [-3.53, 4.95, 19.3], [-1.28, 1.01, 19.72], [-3.5, 2.17, 20.45], [-3.82, 3.85, 20.59], [-0.99, 4.07, 20.88], [-3.3, 4.39, 22.24], [-1.52, 4.6, 22.5], [-1.28, 0.59, 22.67], [-3.74, 1.69, 23.36], [-1.11, 3.46, 23.73], [-17.3, 5.24, 6.53], [-15.07, 1.01, 6.93], [-17.3, 2.3, 7.46], [-17.59, 3.98, 7.64], [-14.79, 4.01, 7.98], [-17.09, 4.43, 9.34], [-15.32, 4.56, 9.61], [-15.02, 0.57, 9.7], [-17.38, 1.8, 10.42], [-14.97, 3.5, 10.92], [-17.21, 0.64, 12.79], [-14.82, 4.67, 13.27], [-17.18, 3.45, 13.92], [-16.89, 1.75, 14.07], [-15.1, 1.65, 14.39], [-17.4, 1.2, 15.71], [-14.59, 1.1, 16.03], [-14.88, 5.1, 16.18], [-17.12, 3.88, 16.83], [-14.91, 2.21, 17.31], [-17.29, 4.99, 19.25], [-15.11, 1.04, 19.66], [-17.34, 2.21, 20.45], [-17.58, 3.91, 20.57], [-14.84, 4.06, 20.75], [-17.02, 4.44, 22.21], [-15.24, 4.68, 22.39], [-15.03, 0.69, 22.46], [-17.32, 1.76, 23.41], [-14.71, 3.68, 23.68], [-10.56, 1.31, 47.23], [-14.96, 5.36, 47.02], [-12.27, 2.97, 47.02], [-10.55, 4.16, 45.43], [-13.61, 1.31, 45.51], [-15.14, 2.72, 43.99], [-12.09, 5.6, 43.99], [-10.55, 1.31, 42.53], [-13.61, 4.16, 42.53], [-15.14, 5.58, 41.07], [-12.08, 2.73, 41.07], [-10.55, 4.16, 39.6], [-13.61, 1.31, 39.6], [-15.14, 2.73, 38.13], [-12.08, 5.58, 38.13], [-10.55, 1.31, 36.67], [-13.61, 4.16, 36.67], [-15.14, 5.58, 35.2], [-12.08, 2.73, 35.2], [-10.55, 4.16, 33.73], [-13.61, 1.31, 33.73], [-15.14, 2.73, 32.27], [-12.08, 5.58, 32.27], [-10.55, 1.31, 30.8], [-13.61, 4.16, 30.8], [-15.14, 5.56, 29.35], [-12.04, 2.76, 29.28], [-10.54, 4.16, 27.67], [-13.6, 1.28, 27.89], [-15.45, 2.39, 26.46], [-12.11, 5.7, 26.15], [-13.98, 4.16, 25.69], [-16.68, 1.31, 47.23], [-2.71, 5.36, 47.02], [-0.02, 2.97, 47.02], [-16.67, 4.16, 45.43], [-1.36, 1.31, 45.51], [-2.89, 2.72, 43.99], [-18.21, 5.6, 43.99], [-16.67, 1.31, 42.53], [-1.36, 4.16, 42.53], [-2.89, 5.58, 41.07], [-18.2, 2.73, 41.07], [-16.67, 4.16, 39.6], [-1.36, 1.31, 39.6], [-2.89, 2.73, 38.13], [-18.2, 5.58, 38.13], [-16.67, 1.31, 36.67], [-1.36, 4.16, 36.67], [-2.89, 5.58, 35.2], [-18.2, 2.73, 35.2], [-16.67, 4.16, 33.73], [-1.36, 1.31, 33.73], [-2.89, 2.73, 32.27], [-18.2, 5.58, 32.27], [-16.67, 1.31, 30.8], [-1.36, 4.16, 30.8], [-2.87, 5.58, 29.36], [-18.22, 2.74, 29.36], [-16.69, 4.15, 27.89], [-1.34, 1.29, 27.9], [-3.09, 2.54, 26.45], [-18.04, 0.07, 26.32], [-1.34, 4.09, 25.8], [-4.43, 1.31, 47.23], [-8.84, 5.36, 47.02], [-6.14, 2.97, 47.02], [-4.42, 4.16, 45.43], [-7.49, 1.31, 45.51], [-9.01, 2.72, 43.99], [-5.96, 5.6, 43.99], [-4.42, 1.31, 42.53], [-7.48, 4.16, 42.53], [-9.02, 5.58, 41.07], [-5.95, 2.73, 41.07], [-4.42, 4.16, 39.6], [-7.48, 1.31, 39.6], [-9.02, 2.73, 38.13], [-5.95, 5.58, 38.13], [-4.42, 1.31, 36.67], [-7.48, 4.16, 36.67], [-9.02, 5.58, 35.2], [-5.95, 2.73, 35.2], [-4.42, 4.16, 33.73], [-7.48, 1.31, 33.73], [-9.02, 2.73, 32.27], [-5.95, 5.58, 32.27], [-4.42, 1.31, 30.8], [-7.48, 4.16, 30.8], [-9.05, 5.55, 29.28], [-5.94, 2.76, 29.36], [-4.42, 4.21, 27.89], [-7.45, 1.3, 27.9], [-8.99, 2.58, 26.27], [-5.67, 0.21, 26.34], [-7.08, 4.03, 25.72]], "largest_force_eV_per_A": 0.074}, "notes_on_the_results": {"warnings": ["InP's bare levels, and so the dipole, are those of its partly filled plane, and may be far from a real surface's. So may the line-up, where the crystals hardly bond."]}, "run_times": ["structure search with the learned potential PET-MAD and D3 (216 atoms): 612 s on 16 vCPUs (AMD EPYC).", "r²SCAN+rVV10 potentials and edges of a bulk crystal in our DFT code, 2 runs (2 to 20 atoms): 13 to 19 s each on 16 vCPUs (AMD EPYC, Intel Xeon).", "HSE06 band edges of a bulk crystal in our DFT code (20 atoms): 12 s on 60 vCPUs (AMD EPYC).", "HSE06 band edges of a bulk crystal in our DFT code (2 atoms): 19 s on 16 vCPUs (Intel Xeon).", "r²SCAN+rVV10 relaxation of a slab in our DFT code, 4 runs (96 to 216 atoms): 148 to 1,845 s each on 16 vCPUs (AMD EPYC).", "r²SCAN+rVV10 single point of a slab in our DFT code, 4 runs (96 to 216 atoms): 85 to 484 s each on 16 vCPUs (AMD EPYC).", "r²SCAN+rVV10 relaxation of a slab in our DFT code (216 atoms): 1,945 s on 60 vCPUs (Intel Xeon).", "r²SCAN+rVV10 single point of a slab in our DFT code (216 atoms): 216 s on 60 vCPUs (Intel Xeon)."]}